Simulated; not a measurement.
{"material": "amorphous Si₄₉La₄₆Ti₅ oxide", "family": "silicate, aluminate and oxynitride glasses", "design": {"Al": 0, "Mg": 0, "Sr": 0, "La": 46, "Y": 0, "Sc": 0, "Ta": 0, "Ti": 5, "nitrogen": 0}, "nominal_atomic_percent": {"Si": 17.69, "La": 16.61, "Ti": 1.8, "O": 63.9}, "method": "One small cell of this glass, which a learned potential quenched from the melt. r²SCAN in the DFT code relaxed the atoms without spin, in a cell whose volume the potential had set, and HSE06 was run on the result. A gap lies between a cell's highest filled and lowest empty levels at Γ, so tail and defect states count. The formation energy is from the elements' crystals and O₂ and N₂ molecules, with no correction. The quench is many orders of magnitude faster than any real melt's, and the glass has no hydrogen or pores, so a deposited film may be denser or lighter. This composition may crystallise or unmix when it is really melted.", "check_against_measurements": "None of these values has been checked against measurements.", "atoms_in_the_cell": {"La": 14, "O": 51, "Si": 14, "Ti": 1}, "shows_crystalline_order": false, "formation_energy_ev_per_atom": -3.356, "r2scan_gap_ev": 3.05, "hse06_gap_ev": 4.409, "relaxation": {"converged": true, "steps": 7, "energy_change_ev": -0.159, "largest_force_left_ev_per_angstrom": 0.042}, "structure_from_the_learned_potential": {"cubic_cell_side_angstrom": 10.593, "positions_angstrom": {"La": [[4.178, 1.815, 3.243], [0.09, 0.588, 3.881], [7.257, 9.662, 1.685], [3.4, 8.637, 4.466], [0.26, 4.487, 4.521], [10.13, 7.222, 1.554], [10.435, 9.252, 8.276], [4.476, 9.028, 9.153], [6.877, 4.246, 5.577], [7.041, 1.289, 7.977], [5.569, 4.818, 9.135], [2.915, 5.679, 1.228], [9.385, 4.697, 9.039], [2.375, 1.92, 9.635]], "O": [[9.296, 0.757, 7.432], [1.832, 8.172, 8.268], [9.37, 6.956, 8.146], [7.289, 9.762, 5.507], [10.503, 2.281, 5.576], [4.958, 3.957, 4.275], [9.541, 9.141, 0.107], [0.274, 0.572, 9.785], [0.105, 2.966, 8.185], [3.699, 6.361, 3.654], [5.993, 8.143, 0.246], [2.615, 4.756, 5.529], [9.058, 0.786, 1.329], [5.373, 5.674, 0.99], [4.709, 4.825, 6.958], [7.534, 3.765, 7.782], [0.933, 6.32, 10.076], [6.593, 2.16, 1.775], [7.232, 7.281, 6.479], [7.699, 7.215, 1.855], [9.653, 8.15, 5.956], [2.738, 3.974, 3.06], [1.139, 9.19, 4.88], [3.424, 3.926, 8.928], [3.833, 0.56, 7.887], [9.077, 5.477, 5.932], [10.574, 2.623, 2.706], [3.531, 6.723, 9.587], [0.848, 10.364, 1.604], [6.087, 0.244, 10.56], [1.293, 0.732, 7.204], [1.382, 3.42, 0.447], [4.161, 1.994, 0.855], [2.911, 9.992, 10.586], [2.766, 2.752, 6.904], [3.164, 10.182, 2.674], [6.635, 9.466, 7.995], [1.975, 5.54, 7.702], [3.13, 0.701, 5.192], [2.044, 7.988, 1.666], [7.497, 5.937, 10.126], [0.376, 5.119, 2.083], [9.229, 3.563, 0.793], [4.918, 8.563, 6.226], [9.613, 8.976, 3.353], [6.128, 2.657, 9.75], [8.268, 3.749, 3.609], [8.281, 0.982, 3.746], [0.301, 6.798, 3.994], [6.533, 1.721, 5.641], [5.856, 0.048, 3.537]], "Si": [[6.484, 8.762, 6.537], [10.463, 8.23, 4.529], [3.13, 4.367, 7.248], [5.712, 1.762, 0.427], [0.157, 3.656, 1.432], [2.028, 6.672, 8.896], [2.328, 9.575, 1.425], [6.629, 6.698, 0.714], [10.201, 10.591, 0.52], [8.829, 6.898, 6.639], [3.579, 4.829, 4.203], [6.978, 0.521, 4.63], [10.545, 1.778, 7.125], [2.871, 1.142, 6.709]], "Ti": [[8.366, 2.538, 2.325]]}}, "structure_relaxed_by_dft": {"cubic_cell_side_angstrom": 10.593, "positions_angstrom": {"La": [[4.2, 1.857, 3.27], [0.077, 0.569, 3.899], [7.243, 9.641, 1.647], [3.412, 8.658, 4.434], [0.308, 4.486, 4.539], [10.126, 7.208, 1.569], [10.454, 9.24, 8.268], [4.455, 9.038, 9.159], [6.836, 4.283, 5.598], [7.022, 1.292, 7.97], [5.583, 4.818, 9.163], [2.949, 5.702, 1.227], [9.401, 4.712, 9.03], [2.37, 1.927, 9.626]], "O": [[9.301, 0.756, 7.376], [1.845, 8.153, 8.258], [9.328, 6.987, 8.151], [7.305, 9.784, 5.517], [10.54, 2.298, 5.571], [4.933, 3.979, 4.274], [9.568, 9.11, 0.126], [0.253, 0.558, 9.776], [0.107, 2.962, 8.183], [3.692, 6.372, 3.632], [6.033, 8.107, 0.205], [2.628, 4.794, 5.54], [9.03, 0.754, 1.302], [5.375, 5.691, 0.985], [4.742, 4.835, 6.965], [7.515, 3.77, 7.778], [0.941, 6.306, 10.073], [6.588, 2.134, 1.763], [7.231, 7.28, 6.45], [7.678, 7.229, 1.915], [9.653, 8.149, 5.947], [2.695, 3.99, 3.095], [1.136, 9.187, 4.884], [3.455, 3.904, 8.933], [3.856, 0.557, 7.852], [9.087, 5.466, 5.967], [10.548, 2.625, 2.747], [3.544, 6.724, 9.594], [0.847, 10.393, 1.608], [5.998, 0.219, 10.56], [1.306, 0.74, 7.202], [1.372, 3.387, 0.483], [4.159, 2.036, 0.861], [2.896, 10.034, 10.57], [2.792, 2.764, 6.886], [3.183, 10.209, 2.653], [6.618, 9.459, 7.98], [1.994, 5.521, 7.727], [3.104, 0.718, 5.166], [2.049, 8.024, 1.674], [7.587, 5.889, 10.219], [0.333, 5.098, 2.099], [9.229, 3.511, 0.804], [4.934, 8.553, 6.174], [9.63, 8.971, 3.359], [6.153, 2.622, 9.744], [8.204, 3.745, 3.57], [8.271, 0.984, 3.755], [0.3, 6.786, 3.993], [6.5, 1.739, 5.614], [5.839, 0.026, 3.561]], "Si": [[6.486, 8.768, 6.519], [10.475, 8.218, 4.53], [3.16, 4.377, 7.249], [5.689, 1.753, 0.419], [0.143, 3.624, 1.452], [2.044, 6.661, 8.9], [2.327, 9.608, 1.416], [6.666, 6.677, 0.74], [10.198, 10.575, 0.514], [8.827, 6.905, 6.632], [3.562, 4.85, 4.202], [6.966, 0.522, 4.63], [10.553, 1.778, 7.115], [2.881, 1.152, 6.696]], "Ti": [[8.345, 2.536, 2.334]]}}, "run_times": ["a learned potential's quench at 7 K/ps in LAMMPS, 4 melts to a run, 4 runs (399 atoms): 2,380 to 4,492 s each on 4 vCPUs (AMD EPYC, Intel Xeon).", "a learned potential's quench of 6 small cells in LAMMPS (80 atoms): 350 s on 4 vCPUs (AMD EPYC).", "r²SCAN relaxation, 6 runs (78 to 83 atoms): 44 to 165 s each on 16 vCPUs (AMD EPYC, Intel Xeon).", "r²SCAN single point, 6 runs (78 to 83 atoms): 12 to 18 s each on 16 vCPUs (Intel Xeon).", "HSE06 single point, 6 runs (78 to 83 atoms): 20 to 47 s each on 16 vCPUs (AMD EPYC, Intel Xeon)."]}